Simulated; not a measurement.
{"series": "Thermal ALD from Ti(N(CH3)2)3Cp and SiH2Cl2", "what_changes": "the film or its face", "about": "These values are gathered from the members' own records, and the series may have further members that aren't given here. A pair of members is compared in the methods that have both. The methods disagree on it if two put it in opposite orders, each by more than any stated margin, and it's otherwise too close to tell if one is within that margin. Signs are counted likewise. A percentage is null where the mean size is within the margin. Agreement between methods doesn't show that they're right.", "quantities": [{"quantity": "the lowest temperature at which one dose of the precursor by itself leaves a C atom a nm² in broken ligands, in K", "methods_and_checks": ["Our own mean-field simulations of thermal ALD on one face of the film, every 25 °C from 50 to 650 °C, with rate constants from plane-wave DFT: rev-vdW-DF2's structures and vibrations, and each functional's single points. Doses are 10 Pa of the precursor for 2 s and 100 Pa of each co-reactant for 10 s. optB88-vdW is close kin to rev-vdW-DF2, and RPBE has no dispersion, which can give a molecule a false barrier to landing. The model has only the film's own surface and buries free carbon only where a quantity says so, so it can miss the decomposition that ends a real window. It assumes that by-products never return, so that an uphill cycle can run, that a dose of Si or B limits itself, and that just one layer of a compound film can react in a cycle, and mixes freely. It also assumes that H and a co-reactant's own species don't crowd the precursor's, though in DFT's layers they do. Many windows rest on that, so a note gives rev-vdW-DF2's value with shared crowding where it differs. Each cycle has its own list of steps, whose choice can change a carbon-bearing precursor's growth hundreds of times, and decide whether there is any. A full layer can jam, since a step's products need their whole size in it, which can give a false lack of growth. Growth can be very sensitive to those sizes: making one residue 7% smaller cut one cycle's a hundredfold, and giving fragments that differ only in H their own sizes, in place of one, moved some onsets by over 200 K, in several functionals alike. Growth counts as the film's where it's near its composition, the precursor doesn't go on depositing with its residues, and no one foreign solid stays favoured, with over one atom a nm² of its foreign elements on the face, through all the doses (in unlimited growth, the precursor's) of the last cycle, or of most of the last ones where they swing. One usually is after some dose, so a real film may be impure. Growth doesn't count as self-limited where a longer dose of the precursor, or of a co-reactant with Al or Zn, was found to raise the deposit steeply, to several layers. All four functionals put every checked deposition from a halide, a carbonyl or RuO4 too far uphill, by about half of its enthalpy's mean size, so a lack of growth, or etching, may be false even where they agree. This model missed our pass mark against published processes (70% of each outcome right, and temperatures within 50 K, better than guessing their median and 75% in order). So did an earlier version, whose cases guided its changes. It ran at its own doses, on flat faces, and is fitted to no case, but wasn't built blind to any. Growth counted, self-limited or not, at any temperature that the paper tried, unless one foreign solid stayed favoured. The figures are rev-vdW-DF2's. Its new cases are too few for a pass. Of 6 processes that grew the metal, it grew it in 3, but all of those are just old cases with one more dose. In 6 that grew an oxide or a nitride, it grew no metal, but nothing else either. For 7 precursors, its temperatures of decomposition were a mean 219 K from the published ones (42% of the absolute temperature; +162 K with its sign), or 120 K (23%; +40 K) if their carbon can become graphite, against 85 K for guessing their median. Many of the published ones are only upper bounds, and one is disputed. On the old cases, which are no test of the changes, it grew the metal in 19 of the 24 that did (RPBE in 4, and rev-vdW-DF2 in 2 if every adsorbate crowds every other), and wrongly in 3 of the 11 that didn't. It was off by 78 K (16%; +58 K) in 18 lowest reported temperatures of growth, against 47 K for guessing, and by 267 K (50%; +255 K) in 8 of decomposition, or 126 K (24%; +37 K) with graphite, against 86 K. Temperatures outside 50 to 650 °C count as those ends, and without graphite 9 of the 15 precursors didn't decompose below 650 °C. Most of the processes that grew the metal burn the ligands of Ru, Rh or Ir, and none confirms the model's growth from a chloride, or of a silicide or an aluminide. The model also missed our pass mark on published processes for Co, Cu, Ni, Pt, W and four nitrides, with no silicide or aluminide among them. They were listed beforehand, but the model was then changed after runs on closely related cycles, and a few weren't calculated. In rev-vdW-DF2 it grew the metal in 13 of 15 that did (7 if every adsorbate crowds every other, and 4 in RPBE), though two of those were only a Cu precursor's own decomposition. The count stayed at 13 until more of nitrogen's steps were added, which made it 14, but that came after these results had been seen, so the gain is no test. It grew the metal in just 2 of 12 more that had been set aside as poorer tests. It grew a conducting nitride in 2 of 10 that did, and only from 450 °C. Of 28 that gave an oxide, another nitride or nothing, it wrongly grew the conductor in 11 (4 with that crowding), and nothing in 14. With O₂ or O₃ as the only co-reactant, all 12 processes of Co, Cu, Ni and W really gave oxides, but it gave the metal in 7. It was off by a mean 122 K (23% of the absolute temperature; +89 K with its sign) in 11 lowest reported temperatures of growth, most of all on the nitrides, against 79 K for guessing their median. In 11 temperatures of decomposition, many only bounds and none on Cu or Ni, it was off by 264 K (51%; +264 K), or 135 K (26%; +84 K) with graphite, against 66 K. Those figures count as 650 °C the 2 that didn't grow below that, and the 7 that didn't decompose (1 with graphite)."], "members": [{"member": "C49-TiSi₂(021)", "note": "None up to 923 K in RPBE. Perhaps lower in rev-vdW-DF2, r²SCAN+rVV10 and optB88-vdW. With shared crowding, none. The precursor's carbon has no sink in the model's main runs, so any that stays shuts the face, and limits the growth by assumption. A lack of deposition by the precursor alone, or a window's upper end, is therefore no sign that it's stable. In the other limit, if its carbon can also become graphite with no barrier, which may be too easy, the precursor alone first goes on depositing at 575 °C in rev-vdW-DF2. Only bare C atoms and chains become graphite, so any other fragments can jam the face, and delay that by over 100 K.", "rev-vdW-DF2": 323.0, "r²SCAN+rVV10": 323.0, "optB88-vdW": 323.0}, {"member": "C54-TiSi₂(111)", "note": "None up to 923 K in RPBE. With shared crowding, 423 K. The precursor's carbon has no sink in the model's main runs, so any that stays shuts the face, and limits the growth by assumption. A lack of deposition by the precursor alone, or a window's upper end, is therefore no sign that it's stable. In the other limit, if its carbon can also become graphite with no barrier, which may be too easy, the precursor alone first goes on depositing at 575 °C in rev-vdW-DF2. Only bare C atoms and chains become graphite, so any other fragments can jam the face, and delay that by over 100 K.", "rev-vdW-DF2": 398.0, "r²SCAN+rVV10": 423.0, "optB88-vdW": 423.0}, {"member": "C54-TiSi₂(131)", "note": "None up to 923 K in RPBE. Perhaps lower in rev-vdW-DF2, r²SCAN+rVV10 and optB88-vdW. As the precursor lands, a ligand already lets go of much of its hold on the metal, so its binding includes that, and its first barriers aren't those of the whole molecule. Whether a search finds such a form is partly chance, and can make similar precursors' binding differ by over 2 eV. The precursor's carbon has no sink in the model's main runs, so any that stays shuts the face, and limits the growth by assumption. A lack of deposition by the precursor alone, or a window's upper end, is therefore no sign that it's stable. In the other limit, if its carbon can also become graphite with no barrier, which may be too easy, the precursor alone first goes on depositing at 400 °C in rev-vdW-DF2. Only bare C atoms and chains become graphite, so any other fragments can jam the face, and delay that by over 100 K.", "rev-vdW-DF2": 323.0, "r²SCAN+rVV10": 323.0, "optB88-vdW": 323.0}, {"member": "TiSi(210)", "note": "None up to 923 K in RPBE. Perhaps lower in rev-vdW-DF2, r²SCAN+rVV10 and optB88-vdW. The precursor's carbon has no sink in the model's main runs, so any that stays shuts the face, and limits the growth by assumption. A lack of deposition by the precursor alone, or a window's upper end, is therefore no sign that it's stable. In the other limit, if its carbon can also become graphite with no barrier, which may be too easy, the precursor alone first goes on depositing at 400 °C in rev-vdW-DF2. Only bare C atoms and chains become graphite, so any other fragments can jam the face, and delay that by over 100 K.", "rev-vdW-DF2": 323.0, "r²SCAN+rVV10": 323.0, "optB88-vdW": 323.0}], "agreement": {"margin": 25.0, "all methods": {"on_each_member's_sign": {"agree": 4, "disagree": 0}, "on_each_pair's_order": {"agree": 3, "disagree": 0, "too_close_to_tell": 3}}, "r²SCAN+rVV10 against rev-vdW-DF2": {"on_each_member's_sign": {"agree": 4, "disagree": 0}, "on_each_pair's_order": {"agree": 3, "disagree": 0, "too_close_to_tell": 3}, "mean_difference": 6.25, "mean_absolute_difference_as_percent_of_the_mean_size": 1.8, "mean_absolute_difference_in_changes_between_members_as_percent_of_their_mean_size": 33.3}, "optB88-vdW against rev-vdW-DF2": {"on_each_member's_sign": {"agree": 4, "disagree": 0}, "on_each_pair's_order": {"agree": 3, "disagree": 0, "too_close_to_tell": 3}, "mean_difference": 6.25, "mean_absolute_difference_as_percent_of_the_mean_size": 1.8, "mean_absolute_difference_in_changes_between_members_as_percent_of_their_mean_size": 33.3}}}, {"quantity": "the lowest temperature at which the precursor by itself goes on depositing if its carbon can also become graphite with no barrier, in K", "methods_and_checks": ["Our own mean-field simulations of thermal ALD on one face of the film, every 25 °C from 50 to 650 °C, with rate constants from plane-wave DFT: rev-vdW-DF2's structures and vibrations, and each functional's single points. Doses are 10 Pa of the precursor for 2 s and 100 Pa of each co-reactant for 10 s. optB88-vdW is close kin to rev-vdW-DF2, and RPBE has no dispersion, which can give a molecule a false barrier to landing. The model has only the film's own surface and buries free carbon only where a quantity says so, so it can miss the decomposition that ends a real window. It assumes that by-products never return, so that an uphill cycle can run, that a dose of Si or B limits itself, and that just one layer of a compound film can react in a cycle, and mixes freely. It also assumes that H and a co-reactant's own species don't crowd the precursor's, though in DFT's layers they do. Many windows rest on that, so a note gives rev-vdW-DF2's value with shared crowding where it differs. Each cycle has its own list of steps, whose choice can change a carbon-bearing precursor's growth hundreds of times, and decide whether there is any. A full layer can jam, since a step's products need their whole size in it, which can give a false lack of growth. Growth can be very sensitive to those sizes: making one residue 7% smaller cut one cycle's a hundredfold, and giving fragments that differ only in H their own sizes, in place of one, moved some onsets by over 200 K, in several functionals alike. Growth counts as the film's where it's near its composition, the precursor doesn't go on depositing with its residues, and no one foreign solid stays favoured, with over one atom a nm² of its foreign elements on the face, through all the doses (in unlimited growth, the precursor's) of the last cycle, or of most of the last ones where they swing. One usually is after some dose, so a real film may be impure. Growth doesn't count as self-limited where a longer dose of the precursor, or of a co-reactant with Al or Zn, was found to raise the deposit steeply, to several layers. All four functionals put every checked deposition from a halide, a carbonyl or RuO4 too far uphill, by about half of its enthalpy's mean size, so a lack of growth, or etching, may be false even where they agree. This model missed our pass mark against published processes (70% of each outcome right, and temperatures within 50 K, better than guessing their median and 75% in order). So did an earlier version, whose cases guided its changes. It ran at its own doses, on flat faces, and is fitted to no case, but wasn't built blind to any. Growth counted, self-limited or not, at any temperature that the paper tried, unless one foreign solid stayed favoured. The figures are rev-vdW-DF2's. Its new cases are too few for a pass. Of 6 processes that grew the metal, it grew it in 3, but all of those are just old cases with one more dose. In 6 that grew an oxide or a nitride, it grew no metal, but nothing else either. For 7 precursors, its temperatures of decomposition were a mean 219 K from the published ones (42% of the absolute temperature; +162 K with its sign), or 120 K (23%; +40 K) if their carbon can become graphite, against 85 K for guessing their median. Many of the published ones are only upper bounds, and one is disputed. On the old cases, which are no test of the changes, it grew the metal in 19 of the 24 that did (RPBE in 4, and rev-vdW-DF2 in 2 if every adsorbate crowds every other), and wrongly in 3 of the 11 that didn't. It was off by 78 K (16%; +58 K) in 18 lowest reported temperatures of growth, against 47 K for guessing, and by 267 K (50%; +255 K) in 8 of decomposition, or 126 K (24%; +37 K) with graphite, against 86 K. Temperatures outside 50 to 650 °C count as those ends, and without graphite 9 of the 15 precursors didn't decompose below 650 °C. Most of the processes that grew the metal burn the ligands of Ru, Rh or Ir, and none confirms the model's growth from a chloride, or of a silicide or an aluminide. The model also missed our pass mark on published processes for Co, Cu, Ni, Pt, W and four nitrides, with no silicide or aluminide among them. They were listed beforehand, but the model was then changed after runs on closely related cycles, and a few weren't calculated. In rev-vdW-DF2 it grew the metal in 13 of 15 that did (7 if every adsorbate crowds every other, and 4 in RPBE), though two of those were only a Cu precursor's own decomposition. The count stayed at 13 until more of nitrogen's steps were added, which made it 14, but that came after these results had been seen, so the gain is no test. It grew the metal in just 2 of 12 more that had been set aside as poorer tests. It grew a conducting nitride in 2 of 10 that did, and only from 450 °C. Of 28 that gave an oxide, another nitride or nothing, it wrongly grew the conductor in 11 (4 with that crowding), and nothing in 14. With O₂ or O₃ as the only co-reactant, all 12 processes of Co, Cu, Ni and W really gave oxides, but it gave the metal in 7. It was off by a mean 122 K (23% of the absolute temperature; +89 K with its sign) in 11 lowest reported temperatures of growth, most of all on the nitrides, against 79 K for guessing their median. In 11 temperatures of decomposition, many only bounds and none on Cu or Ni, it was off by 264 K (51%; +264 K), or 135 K (26%; +84 K) with graphite, against 66 K. Those figures count as 650 °C the 2 that didn't grow below that, and the 7 that didn't decompose (1 with graphite)."], "members": [{"member": "C49-TiSi₂(021)", "note": "No temperature can be given in RPBE. With shared crowding, none. The precursor's carbon has no sink in the model's main runs, so any that stays shuts the face, and limits the growth by assumption. A lack of deposition by the precursor alone, or a window's upper end, is therefore no sign that it's stable. In the other limit, if its carbon can also become graphite with no barrier, which may be too easy, the precursor alone first goes on depositing at 575 °C in rev-vdW-DF2. Only bare C atoms and chains become graphite, so any other fragments can jam the face, and delay that by over 100 K.", "rev-vdW-DF2": 848.0, "r²SCAN+rVV10": 923.0, "optB88-vdW": 848.0}, {"member": "C54-TiSi₂(111)", "note": "No temperature can be given in RPBE. With shared crowding, none. The precursor's carbon has no sink in the model's main runs, so any that stays shuts the face, and limits the growth by assumption. A lack of deposition by the precursor alone, or a window's upper end, is therefore no sign that it's stable. In the other limit, if its carbon can also become graphite with no barrier, which may be too easy, the precursor alone first goes on depositing at 575 °C in rev-vdW-DF2. Only bare C atoms and chains become graphite, so any other fragments can jam the face, and delay that by over 100 K.", "rev-vdW-DF2": 848.0, "r²SCAN+rVV10": 773.0, "optB88-vdW": 723.0}, {"member": "C54-TiSi₂(131)", "note": "No temperature can be given in RPBE. As the precursor lands, a ligand already lets go of much of its hold on the metal, so its binding includes that, and its first barriers aren't those of the whole molecule. Whether a search finds such a form is partly chance, and can make similar precursors' binding differ by over 2 eV. The precursor's carbon has no sink in the model's main runs, so any that stays shuts the face, and limits the growth by assumption. A lack of deposition by the precursor alone, or a window's upper end, is therefore no sign that it's stable. In the other limit, if its carbon can also become graphite with no barrier, which may be too easy, the precursor alone first goes on depositing at 400 °C in rev-vdW-DF2. Only bare C atoms and chains become graphite, so any other fragments can jam the face, and delay that by over 100 K.", "rev-vdW-DF2": 673.0, "r²SCAN+rVV10": 898.0, "optB88-vdW": 648.0}, {"member": "TiSi(210)", "note": "No temperature can be given in RPBE. With shared crowding, 648 K. The precursor's carbon has no sink in the model's main runs, so any that stays shuts the face, and limits the growth by assumption. A lack of deposition by the precursor alone, or a window's upper end, is therefore no sign that it's stable. In the other limit, if its carbon can also become graphite with no barrier, which may be too easy, the precursor alone first goes on depositing at 400 °C in rev-vdW-DF2. Only bare C atoms and chains become graphite, so any other fragments can jam the face, and delay that by over 100 K.", "rev-vdW-DF2": 673.0, "r²SCAN+rVV10": 873.0, "optB88-vdW": 548.0}], "agreement": {"margin": 25.0, "all methods": {"on_each_member's_sign": {"agree": 4, "disagree": 0}, "on_each_pair's_order": {"agree": 1, "disagree": 2, "too_close_to_tell": 3}}, "r²SCAN+rVV10 against rev-vdW-DF2": {"on_each_member's_sign": {"agree": 4, "disagree": 0}, "on_each_pair's_order": {"agree": 1, "disagree": 2, "too_close_to_tell": 3}, "mean_difference": 106.0, "mean_absolute_difference_as_percent_of_the_mean_size": 18.9, "mean_absolute_difference_in_changes_between_members_as_percent_of_their_mean_size": 146.4}, "optB88-vdW against rev-vdW-DF2": {"on_each_member's_sign": {"agree": 4, "disagree": 0}, "on_each_pair's_order": {"agree": 4, "disagree": 0, "too_close_to_tell": 2}, "mean_difference": -68.8, "mean_absolute_difference_as_percent_of_the_mean_size": 9.0, "mean_absolute_difference_in_changes_between_members_as_percent_of_their_mean_size": 67.9}}}, {"quantity": "the width of the film's window of self-limited growth up to 400 °C, in K (25 for each temperature in it)", "methods_and_checks": ["Our own mean-field simulations of thermal ALD on one face of the film, every 25 °C from 50 to 650 °C, with rate constants from plane-wave DFT: rev-vdW-DF2's structures and vibrations, and each functional's single points. Doses are 10 Pa of the precursor for 2 s and 100 Pa of each co-reactant for 10 s. optB88-vdW is close kin to rev-vdW-DF2, and RPBE has no dispersion, which can give a molecule a false barrier to landing. The model has only the film's own surface and buries free carbon only where a quantity says so, so it can miss the decomposition that ends a real window. It assumes that by-products never return, so that an uphill cycle can run, that a dose of Si or B limits itself, and that just one layer of a compound film can react in a cycle, and mixes freely. It also assumes that H and a co-reactant's own species don't crowd the precursor's, though in DFT's layers they do. Many windows rest on that, so a note gives rev-vdW-DF2's value with shared crowding where it differs. Each cycle has its own list of steps, whose choice can change a carbon-bearing precursor's growth hundreds of times, and decide whether there is any. A full layer can jam, since a step's products need their whole size in it, which can give a false lack of growth. Growth can be very sensitive to those sizes: making one residue 7% smaller cut one cycle's a hundredfold, and giving fragments that differ only in H their own sizes, in place of one, moved some onsets by over 200 K, in several functionals alike. Growth counts as the film's where it's near its composition, the precursor doesn't go on depositing with its residues, and no one foreign solid stays favoured, with over one atom a nm² of its foreign elements on the face, through all the doses (in unlimited growth, the precursor's) of the last cycle, or of most of the last ones where they swing. One usually is after some dose, so a real film may be impure. Growth doesn't count as self-limited where a longer dose of the precursor, or of a co-reactant with Al or Zn, was found to raise the deposit steeply, to several layers. All four functionals put every checked deposition from a halide, a carbonyl or RuO4 too far uphill, by about half of its enthalpy's mean size, so a lack of growth, or etching, may be false even where they agree. This model missed our pass mark against published processes (70% of each outcome right, and temperatures within 50 K, better than guessing their median and 75% in order). So did an earlier version, whose cases guided its changes. It ran at its own doses, on flat faces, and is fitted to no case, but wasn't built blind to any. Growth counted, self-limited or not, at any temperature that the paper tried, unless one foreign solid stayed favoured. The figures are rev-vdW-DF2's. Its new cases are too few for a pass. Of 6 processes that grew the metal, it grew it in 3, but all of those are just old cases with one more dose. In 6 that grew an oxide or a nitride, it grew no metal, but nothing else either. For 7 precursors, its temperatures of decomposition were a mean 219 K from the published ones (42% of the absolute temperature; +162 K with its sign), or 120 K (23%; +40 K) if their carbon can become graphite, against 85 K for guessing their median. Many of the published ones are only upper bounds, and one is disputed. On the old cases, which are no test of the changes, it grew the metal in 19 of the 24 that did (RPBE in 4, and rev-vdW-DF2 in 2 if every adsorbate crowds every other), and wrongly in 3 of the 11 that didn't. It was off by 78 K (16%; +58 K) in 18 lowest reported temperatures of growth, against 47 K for guessing, and by 267 K (50%; +255 K) in 8 of decomposition, or 126 K (24%; +37 K) with graphite, against 86 K. Temperatures outside 50 to 650 °C count as those ends, and without graphite 9 of the 15 precursors didn't decompose below 650 °C. Most of the processes that grew the metal burn the ligands of Ru, Rh or Ir, and none confirms the model's growth from a chloride, or of a silicide or an aluminide. The model also missed our pass mark on published processes for Co, Cu, Ni, Pt, W and four nitrides, with no silicide or aluminide among them. They were listed beforehand, but the model was then changed after runs on closely related cycles, and a few weren't calculated. In rev-vdW-DF2 it grew the metal in 13 of 15 that did (7 if every adsorbate crowds every other, and 4 in RPBE), though two of those were only a Cu precursor's own decomposition. The count stayed at 13 until more of nitrogen's steps were added, which made it 14, but that came after these results had been seen, so the gain is no test. It grew the metal in just 2 of 12 more that had been set aside as poorer tests. It grew a conducting nitride in 2 of 10 that did, and only from 450 °C. Of 28 that gave an oxide, another nitride or nothing, it wrongly grew the conductor in 11 (4 with that crowding), and nothing in 14. With O₂ or O₃ as the only co-reactant, all 12 processes of Co, Cu, Ni and W really gave oxides, but it gave the metal in 7. It was off by a mean 122 K (23% of the absolute temperature; +89 K with its sign) in 11 lowest reported temperatures of growth, most of all on the nitrides, against 79 K for guessing their median. In 11 temperatures of decomposition, many only bounds and none on Cu or Ni, it was off by 264 K (51%; +264 K), or 135 K (26%; +84 K) with graphite, against 66 K. Those figures count as 650 °C the 2 that didn't grow below that, and the 7 that didn't decompose (1 with graphite)."], "members": [{"member": "C49-TiSi₂(021)", "note": "The precursor's carbon has no sink in the model's main runs, so any that stays shuts the face, and limits the growth by assumption. A lack of deposition by the precursor alone, or a window's upper end, is therefore no sign that it's stable. In the other limit, if its carbon can also become graphite with no barrier, which may be too easy, the precursor alone first goes on depositing at 575 °C in rev-vdW-DF2. Only bare C atoms and chains become graphite, so any other fragments can jam the face, and delay that by over 100 K. ", "rev-vdW-DF2": 0.0, "r²SCAN+rVV10": 0.0, "optB88-vdW": 0.0, "RPBE": 0.0}, {"member": "C54-TiSi₂(111)", "note": "The precursor's carbon has no sink in the model's main runs, so any that stays shuts the face, and limits the growth by assumption. A lack of deposition by the precursor alone, or a window's upper end, is therefore no sign that it's stable. In the other limit, if its carbon can also become graphite with no barrier, which may be too easy, the precursor alone first goes on depositing at 575 °C in rev-vdW-DF2. Only bare C atoms and chains become graphite, so any other fragments can jam the face, and delay that by over 100 K. Near or below the simulated amounts of Si*, DFT's layers rebuild the face or react, so their saturation is unsure, and a real face may go on reacting.", "rev-vdW-DF2": 0.0, "r²SCAN+rVV10": 0.0, "optB88-vdW": 0.0, "RPBE": 0.0}, {"member": "C54-TiSi₂(131)", "note": "As the precursor lands, a ligand already lets go of much of its hold on the metal, so its binding includes that, and its first barriers aren't those of the whole molecule. Whether a search finds such a form is partly chance, and can make similar precursors' binding differ by over 2 eV. The precursor's carbon has no sink in the model's main runs, so any that stays shuts the face, and limits the growth by assumption. A lack of deposition by the precursor alone, or a window's upper end, is therefore no sign that it's stable. In the other limit, if its carbon can also become graphite with no barrier, which may be too easy, the precursor alone first goes on depositing at 400 °C in rev-vdW-DF2. Only bare C atoms and chains become graphite, so any other fragments can jam the face, and delay that by over 100 K. Near or below the simulated amounts of Si*, DFT's layers rebuild the face or react, so their saturation is unsure, and a real face may go on reacting.", "rev-vdW-DF2": 0.0, "r²SCAN+rVV10": 0.0, "optB88-vdW": 0.0, "RPBE": 0.0}, {"member": "TiSi(210)", "note": "The precursor's carbon has no sink in the model's main runs, so any that stays shuts the face, and limits the growth by assumption. A lack of deposition by the precursor alone, or a window's upper end, is therefore no sign that it's stable. In the other limit, if its carbon can also become graphite with no barrier, which may be too easy, the precursor alone first goes on depositing at 400 °C in rev-vdW-DF2. Only bare C atoms and chains become graphite, so any other fragments can jam the face, and delay that by over 100 K. At 400 °C in optB88-vdW the cycles don't settle, but swing, and their mean is given. Such swings need the model's uniform layer, and may not be real.", "rev-vdW-DF2": 0.0, "r²SCAN+rVV10": 0.0, "optB88-vdW": 0.0, "RPBE": 0.0}], "agreement": {"margin": 25.0, "all methods but RPBE": {"on_each_member's_sign": {"agree": 0, "disagree": 0, "too_close_to_tell": 4}, "on_each_pair's_order": {"agree": 0, "disagree": 0, "too_close_to_tell": 6}}, "all methods": {"on_each_member's_sign": {"agree": 0, "disagree": 0, "too_close_to_tell": 4}, "on_each_pair's_order": {"agree": 0, "disagree": 0, "too_close_to_tell": 6}}, "r²SCAN+rVV10 against rev-vdW-DF2": {"on_each_member's_sign": {"agree": 0, "disagree": 0, "too_close_to_tell": 4}, "on_each_pair's_order": {"agree": 0, "disagree": 0, "too_close_to_tell": 6}, "mean_difference": 0.0, "mean_absolute_difference_as_percent_of_the_mean_size": null, "mean_absolute_difference_in_changes_between_members_as_percent_of_their_mean_size": null}, "optB88-vdW against rev-vdW-DF2": {"on_each_member's_sign": {"agree": 0, "disagree": 0, "too_close_to_tell": 4}, "on_each_pair's_order": {"agree": 0, "disagree": 0, "too_close_to_tell": 6}, "mean_difference": 0.0, "mean_absolute_difference_as_percent_of_the_mean_size": null, "mean_absolute_difference_in_changes_between_members_as_percent_of_their_mean_size": null}, "RPBE against rev-vdW-DF2": {"on_each_member's_sign": {"agree": 0, "disagree": 0, "too_close_to_tell": 4}, "on_each_pair's_order": {"agree": 0, "disagree": 0, "too_close_to_tell": 6}, "mean_difference": 0.0, "mean_absolute_difference_as_percent_of_the_mean_size": null, "mean_absolute_difference_in_changes_between_members_as_percent_of_their_mean_size": null}}}]}